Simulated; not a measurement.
{"formula": "CsTcF5", "space_group": "Pmc2_1", "property": "orbital make-up of the electronic states", "method": {"name": "r²SCAN, with Löwdin's projections of the states", "program": "our DFT code", "known_error": "In our tests on 61 crystals, our DFT code and VASP agreed within 0.05 eV on a centre and 1 point on a share nine times in ten, but another choice of orbitals often changes a share by 10 to 60% of itself, and typically moves a centre by 0.1 eV, or by 0.3 for an early metal's d and 0.7 for a metal's p."}, "notes": ["Our DFT code projects the states on free atoms' orbitals, made orthogonal by Löwdin's method, and our own script averages over energy, so counts and shares are approximate.", "A shell's centre is the mean energy of the middle 80% of its filled states, over all its element's atoms, and its marks are the means around their 10% and 90% points. Its count includes its share of the bonds, so a formally empty shell has one too.", "What a shell has below the lowest energy that is counted, as in the 2s bands of N, O and F, is left out, so its count can be short.", "Energies are from the valence-band top, and states are counted down to −12 eV, or −17 for Cs 5p. A shell may have gaps between its marks, so its centre is a mean and needn't be a level. Weight in a distant band can pull a mark far out, and the centre too.", "The shares of the highest filled and the lowest empty state are means over any states that are degenerate with them. Those within 0.3 eV can differ, since a flatter band nearby can outweigh that state.", "The rest of the states lies in shells that aren't named, such as most elements' outer s, or in no orbital, as between the atoms. Most metals' empty p shells aren't projected on, so their neighbours' counts and shares take in part of that weight.", "The empty d shell of Cs isn't projected on, so the other atoms' shares take in part of that weight.", "These states are calculated without spin–orbit coupling, which would split Cs 5p.", "The remaining notes are on the crystal's structure and ground state.", "r²SCAN can choose the wrong magnetic order, or give one to a crystal that really has none."], "caution": "The crystal's structure or ground state is in some doubt; see the notes after the results.", "structure": {"cell": {"a": 5.689, "b": 8.308, "c": 11.002}, "sites": [["Cs", "2a", 0, 0.1076, 0], ["Cs", "2b", 0.5, 0.3367, 0.334], ["Tc", "2a", 0, 0.432, 0.615], ["Tc", "2b", 0.5, 0.1473, 0.7285], ["F", "2a", 0, 0.2531, 0.5052], ["F", "2a", 0, 0.394, 0.2307], ["F", "2b", 0.5, 0.1271, 0.5549], ["F", "2b", 0.5, 0.1802, 0.9006], ["F", "4c", 0.2382, 0.4627, 0.0263], ["F", "4c", 0.2506, 0.3225, 0.7188], ["F", "4c", 0.2616, 0.0108, 0.2429]], "relaxed_in": "r²SCAN", "starting_structure": "a guess, made by putting other elements into another crystal's structure, and relaxing or resizing it with learned potentials"}, "values": {"filled_shells": {"Cs 5p": {"electrons_per_atom": 6.0, "centre_eV": -6.12, "lower_mark_eV": -6.5, "upper_mark_eV": -4.8}, "Tc 4d": {"electrons_per_atom": 4.5, "centre_eV": -3.22, "lower_mark_eV": -6.7, "upper_mark_eV": 0.0}, "F 2p": {"electrons_per_atom": 5.6, "centre_eV": -4.07, "lower_mark_eV": -6.2, "upper_mark_eV": -2.6}}, "shares_within_0.3_eV_of_the_valence_band_top_percent": {"Tc 4d": 63, "F 2p": 35, "the rest": 2}, "shares_within_0.3_eV_of_the_conduction_band_bottom_percent": {"Tc 4d": 81, "F 2p": 18, "the rest": 1}, "shares_of_the_highest_filled_state_percent": {"Tc 4d": 62, "F 2p": 36, "the rest": 2}, "shares_of_the_lowest_empty_state_percent": {"Tc 4d": 82, "F 2p": 16, "the rest": 2}}, "ground_state": {"method": "r²SCAN", "program": "our DFT code", "energy_above_hull_meV_per_atom": 0, "magnetic_order": "antiferromagnetic"}, "notes_on_the_results": {"notes": ["The highest energy at which Cs 5p holds most of the states is −6.12 eV, and the next band begins 0.05 eV above that.", "The remaining notes are on the crystal's structure and ground state.", "The crystal's relaxation moved far from the starting structure.", "Learned potentials relaxed some other structures of this formula and put them higher, and DFT didn't calculate them, so one may still be lower.", "Without a U, the gap in r²SCAN of a compound with moments on an open d shell can be several times too narrow."]}, "run_times": {"this_property": ["Our DFT code, r²SCAN single point with density of states (28 atoms, 45 k-points, 350-point k-mesh for the density of states, spin-polarised): 6.8 min on 16 vCPUs (Intel Xeon)."]}}